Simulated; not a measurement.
{"series": "Adsorption of HF on the Cl-ended (100) faces of Si and Ge", "what_changes": "the share of Ge", "about": "These values are gathered from the members' own records, and the series may have further members that aren't given here. A pair of members is compared in the methods that have both. The methods disagree on it if two put it in opposite orders, each by more than any stated margin, and it's otherwise too close to tell if one is within that margin. Signs are counted likewise. A percentage is null where the mean size is within the margin. Agreement between methods doesn't show that they're right.", "quantities": [{"quantity": "adsorption energy, in eV", "methods_and_checks": ["Plane-wave PAW DFT, with one adsorbate in a periodic slab's cell. A learned potential proposed the poses, r²SCAN+rVV10 relaxed the best, and the other functionals took its lowest structure, which they relaxed again on metals and left as it was elsewhere, so another form may be lower in them. Each value is for the lowest structure found in which the adsorbate stays whole, counted from the clean slab and the free adsorbate, and is negative for binding. A member that reacted in every start, or in effect in its lowest structure, is missing. Reactions weren't searched for and no barrier was calculated, so a member with no remark on a lower product may be only metastable too. Members can also differ in their cell, as each one's coverage shows, and unlike surfaces in their slab's thickness and in how fully they're ended."], "members": [{"member": "Si(100)-(2×1), with one Cl on each dimer atom", "note": "0.8 per nm²; hydrogen-bonded, reaching below the outermost atoms; its class is unchecked against measurements", "r²SCAN+rVV10": -0.3, "rev-vdW-DF2": -0.21, "RPBE-D3": -0.07, "HSE06-D3": -0.17, "ωB97M-V": -0.3}, {"member": "Si₀.₅Ge₀.₅(100)-(2×1), with one Cl on each dimer atom", "note": "0.8 per nm²; hydrogen-bonded, reaching below the outermost atoms; its class is unchecked against measurements", "r²SCAN+rVV10": -0.41, "rev-vdW-DF2": -0.32, "RPBE-D3": -0.19, "HSE06-D3": -0.28, "ωB97M-V": -0.4}, {"member": "Ge(100)-(2×1), with one Cl on each dimer atom", "note": "0.8 per nm²; hydrogen-bonded, reaching below the outermost atoms; its class is unchecked against measurements", "r²SCAN+rVV10": -0.45, "rev-vdW-DF2": -0.34, "RPBE-D3": -0.23, "HSE06-D3": -0.32, "ωB97M-V": -0.44}], "agreement": {"margin": 0.05, "all methods": {"on_each_member's_sign": {"agree": 3, "disagree": 0}, "on_each_pair's_order": {"agree": 2, "disagree": 0, "too_close_to_tell": 1}}, "rev-vdW-DF2 against r²SCAN+rVV10": {"on_each_member's_sign": {"agree": 3, "disagree": 0}, "on_each_pair's_order": {"agree": 2, "disagree": 0, "too_close_to_tell": 1}, "mean_difference": 0.0967, "mean_absolute_difference_as_percent_of_the_mean_size": 25.0, "mean_absolute_difference_in_changes_between_members_as_percent_of_their_mean_size": 13.3}, "RPBE-D3 against r²SCAN+rVV10": {"on_each_member's_sign": {"agree": 3, "disagree": 0}, "on_each_pair's_order": {"agree": 2, "disagree": 0, "too_close_to_tell": 1}, "mean_difference": 0.223, "mean_absolute_difference_as_percent_of_the_mean_size": 57.8, "mean_absolute_difference_in_changes_between_members_as_percent_of_their_mean_size": 6.7}, "HSE06-D3 against r²SCAN+rVV10": {"on_each_member's_sign": {"agree": 3, "disagree": 0}, "on_each_pair's_order": {"agree": 2, "disagree": 0, "too_close_to_tell": 1}, "mean_difference": 0.13, "mean_absolute_difference_as_percent_of_the_mean_size": 33.6, "mean_absolute_difference_in_changes_between_members_as_percent_of_their_mean_size": 0.0}, "ωB97M-V against r²SCAN+rVV10": {"on_each_member's_sign": {"agree": 3, "disagree": 0}, "on_each_pair's_order": {"agree": 2, "disagree": 0, "too_close_to_tell": 1}, "mean_difference": 0.00667, "mean_absolute_difference_as_percent_of_the_mean_size": 1.7, "mean_absolute_difference_in_changes_between_members_as_percent_of_their_mean_size": 6.7}}}]}